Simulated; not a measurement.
{"formula": "LiCa3PtO6", "space_group": "R-3c", "property": "orbital make-up of the electronic states", "method": {"name": "r²SCAN, with Löwdin's projections of the states", "program": "our DFT code", "known_error": "In our tests on 61 crystals, our DFT code and VASP agreed within 0.05 eV on a centre and 1 point on a share nine times in ten, but another choice of orbitals often changes a share by 10 to 60% of itself, and typically moves a centre by 0.1 eV, or by 0.3 for an early metal's d and 0.7 for a metal's p."}, "notes": ["Our DFT code projects the states on free atoms' orbitals, made orthogonal by Löwdin's method, and our own script averages over energy, so counts and shares are approximate.", "A shell's centre is the mean energy of the middle 80% of its filled states, over all its element's atoms, and its marks are the means around their 10% and 90% points. Its count includes its share of the bonds, so a formally empty shell has one too.", "What a shell has below the lowest energy that is counted, as in the 2s bands of N, O and F, is left out, so its count can be short.", "Energies are from the Fermi level, and states are counted down to −12 eV. A shell may have gaps between its marks, so its centre is a mean and needn't be a level. Weight in a distant band can pull a mark far out, and the centre too.", "Densities of states are of both spins, and are converged to about 5%, except beside narrow peaks and in dips. Those at the Fermi level are averaged over about 0.1 eV, so beside a steep edge they take in its tail.", "The rest of the states lies in shells that aren't named, such as most elements' outer s, or in no orbital, as between the atoms. Most metals' empty p shells aren't projected on, so their neighbours' counts and shares take in part of that weight.", "The empty d shell of Ca is projected on for the shares, and not for the counts.", "The d shell of Ca is wide enough to take in part of the neighbours' states, so its weight at the Fermi level can be too high.", "These states are calculated without spin–orbit coupling, which would split Pt 5d.", "The remaining notes are on the crystal's structure and ground state.", "Without a U, r²SCAN can turn an insulating oxide or halide with moments into a metal.", "The magnetic orders were compared without spin–orbit coupling, which is strong on Pt, and can change which is lowest.", "r²SCAN can give a metal moments that are too large, or that the real one lacks, and can choose the wrong order."], "caution": "The crystal's structure or ground state is in some doubt; see the notes after the results.", "values": {"filled_shells": {"Pt 5d": {"electrons_per_atom": 7.3, "centre_eV": -4.69, "lower_mark_eV": -6.1, "upper_mark_eV": -0.4}, "O 2p": {"electrons_per_atom": 5.2, "centre_eV": -2.62, "lower_mark_eV": -5.7, "upper_mark_eV": -0.8}}, "states_at_the_fermi_level_per_eV_per_atom": 0.38, "mean_states_per_eV_per_atom_in_ranges_from_the_fermi_level": {"−1.5 to 0 eV": 0.61, "−0.3 to 0 eV": 0.5, "0 to 0.3 eV": 0.29, "0 to 1.5 eV": 0.06}, "shares_at_the_fermi_level_percent": {"O 2p": 59, "Pt 5d": 35, "Ca 3d": 3, "the rest": 3}, "states_at_the_fermi_level_per_eV_per_atom_of_its_element": {"Ca 3d": 0.04, "Pt 5d": 1.44, "O 2p": 0.41}}, "structure": {"cell": {"a": 9.205, "c": 10.772}, "sites": [["Li", "6a", 0, 0, 0.25], ["Ca", "18e", 0.3581, 0, 0.25], ["Pt", "6b", 0, 0, 0], ["O", "36f", 0.0286, 0.1866, 0.3928]], "relaxed_in": "r²SCAN", "starting_structure": "a guess, made by putting other elements into a known structure and scaling its cell"}, "ground_state": {"method": "r²SCAN", "program": "our DFT code", "energy_above_hull_meV_per_atom": 0, "magnetic_order": "ferromagnetic"}, "notes_on_the_results": {"notes": ["Within 1.5 eV of the Fermi level the density of states, per eV and atom and averaged over about 0.1 eV, is highest (1.02) at −1.40 eV. It stays above half of that from −2.78 to −1.02 eV, which reaches beyond those 1.5 eV. Within 1.5 eV of the Fermi level it is lowest (0.000) at the upper end of that range.", "The remaining notes are on the crystal's structure and ground state.", "The Pt ions lie on a symmetry axis and, by a rough count from the net moment, may have their d level partly filled. Uniform strains that split it led to no clearly lower state, but no run started from a Jahn–Teller distortion that alternates from ion to ion. So r²SCAN could have missed a gap that needs such a distortion, or an order of the orbitals or charges.", "Spin–orbit coupling takes the ground state's largest spin moment from 0.32 to 0.21 μB."]}, "run_times": {"this_property": ["Our DFT code, r²SCAN single point with density of states, 2 runs (22 atoms, 6×6×6 k-mesh, 10×10×10 k-mesh for the density of states, spin-polarised): 76 to 77 s each on 16 vCPUs (Intel Xeon).", "Of these, the runs added for the analysis of the shells (methods run: r²SCAN) used 20 vCPU-minutes.", "Of these, the runs added for the analysis of the Fermi level (methods run: r²SCAN) used 21 vCPU-minutes.", "A calculation may also rest on runs that weren't added for it."]}}